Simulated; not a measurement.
{"subject": "Diffusion of C as an interstitial along the (101) twin boundary of TiSi2 (C54)", "series": ["Interstitials diffusing along the (101) twin boundary of TiSi2 (C54), in which the moving element changes", "Diffusion of C as an interstitial along grain boundaries of TiSi2 (C54), in which the boundary changes"], "method": "Plane-wave PAW r²SCAN, at a cutoff of 390 eV, with no spin–orbit coupling, zero-point energy, tunnelling or entropy. The periodic cell has 168 sites and one defect, 9.6 Å from its images. Its size is fixed, as are the atoms at its second boundary, 14.5 Å away. The perfect crystal's cell has 96 sites, and meshes that are about as dense. A learned potential proposed the defect's forms and the hops between them, some of several atoms at once, within about 4.5 Å of the boundary. An optimiser of ours then relaxed on r²SCAN's forces the forms that might be lowest, and the forms and saddles of the lowest routes, aiming at 0.03 eV/Å, on 6 k-points and with a Gaussian smearing of 0.25 eV. Those runs had no spin. Hops in which atoms pass from site to site in a ring round the cell, or that take an antisite about half its width from the rest of the defect, were left out. Each relaxed hop was traced from end to end, in steps that move no atom by more than about 1 Å, so a short one may have no points but its ends and its top. No frequencies were calculated. Each energy is a single point on 24 k-points, with a search for lower electronic states, extrapolated from a smearing of 0.15 eV. There the program solves a few k-points and interpolates to the rest, and the search's trials take a coarser mesh. The other methods are such single points on r²SCAN's deciding structures, on 24 k-points, scaled to their own volume of TiSi2: PBEsol (390 eV, lengths × 0.996) and RPBE (390 eV, lengths × 1.0114). Lengths, charges and moments are r²SCAN's. A route is a chain of hops that carries C on without end, at least partly along the named direction, and its migration barrier is its highest point over that defect's lowest form. Each migration barrier counts from the lowest state in its own cell, so where the boundary binds the mover it can have a higher one than the crystal and still carry more.", "known_errors": "In random cases without a gap, a second search, twice as hard and on another potential, changed the easiest direction's value by 0.03 eV on average (2% of the mean value), and by over 0.1 eV in 4 of 32, and the other direction's by 0.02 eV on average (1% of the mean value), and by over 0.1 eV in 3 of 32. In tests, mostly of metals' grain boundaries, a new search in a cell of about twice the area changed the easiest direction's value by 0.15 eV on average (8% of the mean value), and by over 0.1 eV in 7 of 12, and the other direction's by 0.13 eV on average (6% of the mean value), and by over 0.1 eV in 3 of 11. One ordered boundary or interface at 0 K isn't a real one, which is more disordered and has many routes.", "lab_check": "Too few measurements could be compared to pass or fail our migration barriers in conducting compounds. The mean error of r²SCAN was 1.56 eV for 3 loosely measured activation energies of guests in films of TiN (205% of their size, with all of ours too high). Such measurements disagree widely, and a film may have open gaps between its grains.", "clean_boundary": {"method": "r²SCAN", "crystal": "C54", "disorientation_deg": 58.59, "energy_J_m2": 0.306, "excess_volume_A": -0.12, "work_of_separation_J_m2": 3.55, "roomiest_hole_radius_A": 1.76, "roomiest_hole_radius_in_the_bulk_A": 1.74, "repeat_in_coincidence_cells": 1, "found_by": "A search of 928 trials on interatomic potentials, ranked by the learned PET-MAD, varied the grains' slide, the boundary's number of atoms and its repeat, at the crystal's composition. r²SCAN relaxed the lowest candidates, and this is the lowest of those that ended soundly, or the simplest that ties with it."}, "in_the_perfect_crystal": [{"defect": "C as an interstitial", "searched": {"PET-MAD": {"starts": 45, "forms": 7, "paths": 231}, "r²SCAN": {"forms": 3, "paths": 7, "further_tops_looked_at": 30}}, "forms": [{"form": "A", "C": {"neighbours_A": {"Si": [1.91, 1.91, 2.01, 2.01]}, "next_atom_beyond_those_A": 2.51, "Voronoi_volume_A3": 8.9, "Bader_charge_e": -2.71}, "over_the_lowest_form_eV": {"r²SCAN": 0.0}}, {"form": "B", "C": {"neighbours_A": {"Si": [1.85, 1.99, 2.02], "Ti": [1.92]}, "next_atom_beyond_those_A": 2.43, "Voronoi_volume_A3": 9.4, "Bader_charge_e": -2.38}, "over_the_lowest_form_eV": {"r²SCAN": 0.9}}], "main_hops": [{"hop": 1, "between_forms": ["B", "B"], "atoms_that_move_A": [["C", 1.33]], "C_at_the_top": {"neighbours_A": {"Si": [1.79, 2.2, 2.33], "Ti": [1.89, 2.34, 2.35]}, "next_atom_beyond_those_A": 2.77, "Voronoi_volume_A3": 9.6, "Bader_charge_e": -1.97}, "top_over_its_two_ends_eV": {"r²SCAN": [0.04, 0.04]}, "top_over_the_lowest_form_eV": {"r²SCAN": 0.93}}, {"hop": 2, "between_forms": ["A", "B"], "atoms_that_move_A": [["C", 1.19]], "C_at_the_top": {"neighbours_A": {"Si": [1.89, 1.89, 2.0], "Ti": [2.0]}, "next_atom_beyond_those_A": 2.35, "Voronoi_volume_A3": 9.4, "Bader_charge_e": -2.46}, "top_over_its_two_ends_eV": {"r²SCAN": [0.98, 0.08]}, "top_over_the_lowest_form_eV": {"r²SCAN": 0.98}}], "lowest_route_in_any_direction": {"hops_in_a_repeat": 6, "repeat_A": 4.78, "highest_hop": 2, "migration_barrier_eV": {"r²SCAN": 0.98, "PBEsol": 0.94, "RPBE": 0.84}}}], "at_the_boundary": [{"defect": "C as an interstitial", "searched": {"PET-MAD": {"starts": 104, "forms": 30, "paths": 647}, "r²SCAN": {"forms": 10, "paths": 10, "further_tops_looked_at": 36}}, "forms": [{"form": "A", "C": {"height_A": 0.0, "neighbours_A": {"Si": [1.85, 1.87, 1.88], "Ti": [2.07, 2.07, 2.35]}, "next_atom_beyond_those_A": 3.29, "Voronoi_volume_A3": 8.2, "Bader_charge_e": -2.78}, "over_the_lowest_form_eV": {"r²SCAN": 0.0}}, {"form": "B", "C": {"height_A": 2.88, "neighbours_A": {"Si": [1.77, 1.79], "Ti": [1.91]}, "next_atom_beyond_those_A": 2.27, "Voronoi_volume_A3": 9.5, "Bader_charge_e": -2.45}, "over_the_lowest_form_eV": {"r²SCAN": 1.58}}, {"form": "C", "C": {"height_A": 3.6, "neighbours_A": {"Si": [1.84, 1.9, 1.93], "Ti": [1.93]}, "next_atom_beyond_those_A": 2.33, "Voronoi_volume_A3": 9.1, "Bader_charge_e": -2.54}, "over_the_lowest_form_eV": {"r²SCAN": 1.71}}, {"form": "D", "C": {"height_A": 3.02, "neighbours_A": {"Si": [1.85, 1.89, 1.93], "Ti": [1.93, 2.3]}, "next_atom_beyond_those_A": 2.81, "Voronoi_volume_A3": 9.0, "Bader_charge_e": -2.53}, "over_the_lowest_form_eV": {"r²SCAN": 1.85}}, {"form": "E", "C": {"height_A": 3.11, "neighbours_A": {"Ti": [1.92, 1.93], "Si": [2.05, 2.09, 2.11, 2.25]}, "next_atom_beyond_those_A": 3.13, "Voronoi_volume_A3": 8.9, "Bader_charge_e": -2.16}, "over_the_lowest_form_eV": {"r²SCAN": 1.94}}, {"form": "F", "C": {"height_A": 2.79, "neighbours_A": {"Si": [1.86, 1.95, 1.95], "Ti": [1.95]}, "next_atom_beyond_those_A": 2.43, "Voronoi_volume_A3": 9.5, "Bader_charge_e": -2.47}, "over_the_lowest_form_eV": {"r²SCAN": 1.99}}, {"form": "G", "C": {"height_A": 2.79, "neighbours_A": {"Si": [1.86, 1.95, 1.95], "Ti": [1.95]}, "next_atom_beyond_those_A": 2.43, "Voronoi_volume_A3": 9.5, "Bader_charge_e": -2.47}, "over_the_lowest_form_eV": {"r²SCAN": 1.99}}, {"form": "H", "C": {"height_A": 4.84, "neighbours_A": {"Si": [1.87, 1.97, 1.98], "Ti": [1.93]}, "next_atom_beyond_those_A": 2.48, "Voronoi_volume_A3": 9.5, "Bader_charge_e": -2.42}, "over_the_lowest_form_eV": {"r²SCAN": 2.12}}], "main_hops": [{"hop": 1, "between_forms": ["B", "E"], "atoms_that_move_A": [["C", 1.26]], "C_at_the_top": {"height_A": 3.13, "neighbours_A": {"Si": [1.85, 1.9], "Ti": [1.92, 2.0]}, "next_atom_beyond_those_A": 2.47, "Voronoi_volume_A3": 9.4, "Bader_charge_e": -2.21}, "top_over_its_two_ends_eV": {"r²SCAN": [0.43, 0.07]}, "top_over_the_lowest_form_eV": {"r²SCAN": 2.01}}, {"hop": 2, "between_forms": ["G", "D"], "atoms_that_move_A": [["C", 1.36]], "C_at_the_top": {"height_A": 2.98, "neighbours_A": {"Si": [1.85, 1.88, 1.99], "Ti": [2.02, 2.3]}, "next_atom_beyond_those_A": 2.67, "Voronoi_volume_A3": 9.2, "Bader_charge_e": -2.53}, "top_over_its_two_ends_eV": {"r²SCAN": [0.1, 0.23]}, "top_over_the_lowest_form_eV": {"r²SCAN": 2.09}}, {"hop": 3, "between_forms": ["D", "F"], "atoms_that_move_A": [["C", 1.36]], "C_at_the_top": {"height_A": 2.98, "neighbours_A": {"Si": [1.85, 1.88, 1.99], "Ti": [2.02, 2.29]}, "next_atom_beyond_those_A": 2.67, "Voronoi_volume_A3": 9.2, "Bader_charge_e": -2.53}, "top_over_its_two_ends_eV": {"r²SCAN": [0.24, 0.11]}, "top_over_the_lowest_form_eV": {"r²SCAN": 2.1}}, {"hop": 4, "between_forms": ["E", "C"], "atoms_that_move_A": [["C", 1.18]], "C_at_the_top": {"height_A": 3.45, "neighbours_A": {"Si": [1.86, 1.93], "Ti": [1.91, 2.0]}, "next_atom_beyond_those_A": 2.6, "Voronoi_volume_A3": 9.3, "Bader_charge_e": -2.16}, "top_over_its_two_ends_eV": {"r²SCAN": [0.2, 0.43]}, "top_over_the_lowest_form_eV": {"r²SCAN": 2.14}}, {"hop": 5, "between_forms": ["B", "F"], "atoms_that_move_A": [["C", 1.13]], "C_at_the_top": {"height_A": 3.0, "neighbours_A": {"Si": [1.79, 1.83]}, "next_atom_beyond_those_A": 2.09, "Voronoi_volume_A3": 9.4, "Bader_charge_e": -2.39}, "top_over_its_two_ends_eV": {"r²SCAN": [0.56, 0.15]}, "top_over_the_lowest_form_eV": {"r²SCAN": 2.14}}, {"hop": 6, "between_forms": ["D", "G"], "atoms_that_move_A": [["C", 1.74]], "C_at_the_top": {"height_A": 3.19, "neighbours_A": {"Si": [1.78, 2.01], "Ti": [1.9]}, "next_atom_beyond_those_A": 2.29, "Voronoi_volume_A3": 9.5, "Bader_charge_e": -2.13}, "top_over_its_two_ends_eV": {"r²SCAN": [0.32, 0.18]}, "top_over_the_lowest_form_eV": {"r²SCAN": 2.17}}, {"hop": 7, "between_forms": ["H", "H"], "atoms_that_move_A": [["C", 2.56]], "C_at_the_top": {"height_A": 5.09, "neighbours_A": {"Si": [1.87, 1.9, 1.98], "Ti": [1.99]}, "next_atom_beyond_those_A": 2.32, "Voronoi_volume_A3": 9.3, "Bader_charge_e": -2.49}, "top_over_its_two_ends_eV": {"r²SCAN": [0.09, 0.09]}, "top_over_the_lowest_form_eV": {"r²SCAN": 2.21}}, {"hop": 8, "between_forms": ["C", "H"], "atoms_that_move_A": [["C", 2.96]], "C_at_the_top": {"height_A": 4.88, "neighbours_A": {"Si": [1.87, 1.95, 1.99], "Ti": [1.92, 2.23]}, "next_atom_beyond_those_A": 2.97, "Voronoi_volume_A3": 9.5, "Bader_charge_e": -2.41}, "top_over_its_two_ends_eV": {"r²SCAN": [0.52, 0.12]}, "top_over_the_lowest_form_eV": {"r²SCAN": 2.24}}], "lowest_route_along_[010]": {"hops_in_a_repeat": 7, "repeat_A": {"[010]": 8.23, "[-101]": 4.89}, "highest_hop": 8, "migration_barrier_eV": {"r²SCAN": 2.24, "PBEsol": 2.16, "RPBE": 2.02}}, "lowest_route_along_[-101]": {"hops_in_a_repeat": 5, "repeat_A": {"[010]": 0.0, "[-101]": 4.89}, "highest_hop": 5, "migration_barrier_eV": {"r²SCAN": 2.14, "PBEsol": 2.04, "RPBE": 1.94}}}], "result": {"in the perfect crystal": {"migration_barrier_eV": {"r²SCAN": 0.98, "PBEsol": 0.94, "RPBE": 0.84}}, "along [010]": {"migration_barrier_eV": {"r²SCAN": 2.24, "PBEsol": 2.16, "RPBE": 2.02}}, "along [-101]": {"migration_barrier_eV": {"r²SCAN": 2.14, "PBEsol": 2.04, "RPBE": 1.94}}, "segregation_energy_eV_negative_if_bound": {"r²SCAN": -1.05, "PBEsol": -0.96, "RPBE": -1.01}, "easiest_top_over_the_lowest_state_in_the_perfect_crystal_eV": {"r²SCAN": 1.09, "PBEsol": 1.08, "RPBE": 0.94}, "easiest_direction_less_the_perfect_crystal_eV": {"r²SCAN": 1.17, "PBEsol": 1.1, "RPBE": 1.11}, "agreement": "The methods agree on the sign. In r²SCAN, PBEsol and RPBE the migration barrier is higher along the boundary. They span 0.07 eV, or 6% of the largest.", "with_the_segregation_energy_counted": {"about": "That difference plus the segregation energy is the change in the activation energy of the flux that this defect carries, while it's dilute and in equilibrium with the perfect crystal. A strongly bound one soon fills its sites, and then gains less. Another defect may carry more.", "easiest_direction_less_the_perfect_crystal_eV": {"r²SCAN": 0.12, "PBEsol": 0.14, "RPBE": 0.1}, "agreement": "The methods agree on the sign. In r²SCAN, PBEsol and RPBE that flux has a higher activation energy along the boundary. They span 0.04 eV, or 29% of the largest."}, "log10_rates": {"about": "The common logarithm of (kT/h) exp(−E/kT), per second, with that migration barrier as E. The prefactor is assumed, and entropies and correlation are left out, so it may be off by a few powers of ten. It's for a defect that is already there.", "at_100_C": {"easiest direction": {"r²SCAN": -16.0, "PBEsol": -14.7, "RPBE": -13.3, "spread": 2.7}, "perfect crystal": {"r²SCAN": -0.3, "PBEsol": 0.2, "RPBE": 1.5, "spread": 1.8}}, "at_400_C": {"easiest direction": {"r²SCAN": -2.9, "PBEsol": -2.1, "RPBE": -1.4, "spread": 1.5}, "perfect crystal": {"r²SCAN": 5.8, "PBEsol": 6.1, "RPBE": 6.9, "spread": 1.1}}}}, "structures": {"of": "C as an interstitial, at the boundary, relaxed in r²SCAN", "cell_A": [[8.228, 4.885, 0.0], [-8.228, 4.885, 0.0], [0.0, 0.0, 28.9399]], "boundary_at_z_A": 14.47, "symbols": "Si Si Si Si Ti Ti Ti Ti Ti Ti Si Si Si Si Ti Ti Ti Ti Ti Ti Si Si Si Si Si Si Si Si Ti Ti Ti Ti Si Si Si Si Si Si Si Si Ti Ti Ti Ti Si Si Si Si Si Si Si Si Ti Ti Si Si Si Si Ti Ti Ti Ti Si Si Si Si Si Si Si Si Ti Ti Ti Ti Si Si Si Si Si Si Si Si Ti Ti Ti Ti Si Si Si Si Si Si Si Si Si Si Si Si Si Si Si Si Ti Ti Ti Ti Si Si Si Si Si Si Si Si Ti Ti Ti Ti Si Si Si Si Si Si Si Si Ti Ti Si Si Si Si Ti Ti Ti Ti Si Si Si Si Si Si Si Si Ti Ti Ti Ti Si Si Si Si Si Si Si Si Ti Ti Ti Ti Si Si Si Si Si Si Si Si C", "lowest_form_A": [[2.46, 2.66, 0.0], [7.82, 2.87, 0.0], [4.52, 0.43, 0.0], [1.66, 0.22, 0.0], [5.16, 2.87, 0.0], [7.18, 0.42, 0.0], [1.04, 1.7, 1.98], [3.08, 4.14, 1.98], [1.04, 1.7, 26.96], [3.08, 4.14, 26.96], [2.46, 7.55, 0.0], [7.82, 7.75, 0.0], [4.52, 5.31, 0.0], [1.66, 5.1, 0.0], [5.16, 7.75, 0.0], [7.18, 5.31, 0.0], [1.04, 6.58, 1.98], [3.08, 9.02, 1.98], [1.04, 6.58, 26.96], [3.08, 9.02, 26.96], [0.29, 4.14, 2.03], [3.82, 1.69, 2.03], [5.88, 4.15, 2.06], [6.47, 1.7, 2.06], [1.76, 2.96, 4.09], [2.35, 0.51, 4.09], [4.42, 2.98, 4.12], [7.92, 0.54, 4.12], [5.14, 0.54, 4.12], [7.2, 2.98, 4.12], [3.09, 1.8, 6.16], [1.03, 4.24, 6.16], [0.31, 1.8, 6.18], [3.8, 4.25, 6.18], [6.47, 4.27, 6.19], [5.87, 1.82, 6.19], [2.36, 3.08, 8.24], [1.76, 0.64, 8.24], [7.91, 3.09, 8.24], [4.42, 0.65, 8.25], [5.14, 3.09, 8.27], [7.2, 0.64, 8.26], [3.08, 4.36, 10.32], [1.04, 1.92, 10.32], [0.32, 4.35, 10.31], [3.81, 1.92, 10.32], [6.46, 1.93, 10.31], [5.85, 4.39, 10.33], [2.36, 0.76, 12.39], [1.76, 3.2, 12.4], [7.95, 0.73, 12.37], [4.41, 3.2, 12.42], [7.18, 3.2, 12.4], [5.16, 0.75, 12.42], [5.72, 2.1, 14.47], [0.38, 2.03, 14.47], [3.74, 4.47, 14.47], [6.69, 4.93, 14.47], [3.06, 2.03, 14.47], [1.04, 4.48, 14.47], [7.18, 3.2, 16.54], [5.16, 0.75, 16.52], [7.95, 0.73, 16.57], [4.41, 3.2, 16.52], [2.36, 0.76, 16.55], [1.76, 3.2, 16.55], [6.46, 1.93, 18.63], [5.85, 4.39, 18.61], [3.81, 1.92, 18.62], [0.32, 4.35, 18.63], [3.08, 4.36, 18.62], [1.04, 1.92, 18.61], [5.14, 3.09, 20.67], [7.2, 0.64, 20.68], [7.91, 3.09, 20.7], [4.42, 0.65, 20.69], [1.76, 0.64, 20.7], [2.36, 3.08, 20.7], [5.87, 1.82, 22.75], [6.47, 4.26, 22.75], [3.8, 4.25, 22.76], [0.31, 1.8, 22.76], [1.03, 4.25, 22.78], [3.09, 1.8, 22.78], [5.14, 0.54, 24.82], [7.2, 2.98, 24.82], [7.92, 0.54, 24.82], [4.42, 2.98, 24.82], [1.76, 2.96, 24.85], [2.35, 0.51, 24.85], [5.87, 4.15, 26.88], [6.47, 1.7, 26.88], [0.29, 4.14, 26.91], [3.82, 1.69, 26.91], [0.29, 9.02, 2.03], [3.82, 6.58, 2.04], [5.88, 9.03, 2.06], [6.47, 6.59, 2.06], [1.76, 7.84, 4.09], [2.35, 5.4, 4.09], [4.42, 7.87, 4.12], [7.92, 5.43, 4.12], [5.14, 5.42, 4.12], [7.2, 7.87, 4.12], [3.09, 6.69, 6.16], [1.03, 9.13, 6.16], [0.31, 6.69, 6.18], [3.8, 9.13, 6.18], [6.47, 9.15, 6.19], [5.87, 6.7, 6.19], [2.36, 7.96, 8.25], [1.76, 5.52, 8.24], [7.92, 7.97, 8.25], [4.42, 5.53, 8.25], [5.14, 7.97, 8.27], [7.2, 5.53, 8.27], [3.08, 9.24, 10.32], [1.04, 6.8, 10.32], [0.32, 9.24, 10.29], [3.81, 6.8, 10.32], [6.47, 6.83, 10.34], [5.87, 9.26, 10.33], [2.37, 5.64, 12.39], [1.78, 8.08, 12.37], [7.95, 5.66, 12.37], [4.39, 8.09, 12.4], [7.18, 8.09, 12.47], [5.17, 5.65, 12.48], [5.7, 7.23, 14.47], [0.48, 6.86, 14.47], [3.73, 9.37, 14.47], [6.61, 9.58, 14.47], [3.07, 6.92, 14.47], [1.01, 9.34, 14.47], [7.18, 8.09, 16.47], [5.17, 5.65, 16.46], [7.95, 5.66, 16.57], [4.39, 8.09, 16.54], [2.37, 5.64, 16.55], [1.78, 8.08, 16.57], [6.47, 6.83, 18.59], [5.87, 9.26, 18.6], [3.81, 6.8, 18.62], [0.32, 9.24, 18.65], [3.08, 9.24, 18.62], [1.04, 6.8, 18.62], [5.14, 7.97, 20.67], [7.2, 5.53, 20.67], [7.92, 7.97, 20.69], [4.42, 5.53, 20.69], [1.76, 5.52, 20.7], [2.36, 7.96, 20.69], [5.87, 6.7, 22.75], [6.47, 9.15, 22.75], [3.8, 9.13, 22.76], [0.31, 6.69, 22.76], [1.03, 9.13, 22.78], [3.09, 6.69, 22.78], [5.14, 5.42, 24.82], [7.2, 7.86, 24.82], [7.92, 5.43, 24.82], [4.42, 7.87, 24.82], [1.76, 7.84, 24.85], [2.35, 5.4, 24.85], [5.87, 9.03, 26.88], [6.47, 6.59, 26.88], [0.29, 9.02, 26.91], [3.82, 6.58, 26.9], [7.27, 3.18, 14.47]], "top_of_the_easiest_route_A": [[2.46, 2.66, 0.0], [7.82, 2.87, 0.0], [4.52, 0.43, 0.0], [1.66, 0.22, 0.0], [5.16, 2.87, 0.0], [7.18, 0.42, 0.0], [1.04, 1.7, 1.98], [3.08, 4.14, 1.98], [1.04, 1.7, 26.96], [3.08, 4.14, 26.96], [2.46, 7.55, 0.0], [7.82, 7.75, 0.0], [4.52, 5.31, 0.0], [1.66, 5.1, 0.0], [5.16, 7.75, 0.0], [7.18, 5.31, 0.0], [1.04, 6.58, 1.98], [3.08, 9.02, 1.98], [1.04, 6.58, 26.96], [3.08, 9.02, 26.96], [0.29, 4.13, 2.03], [3.82, 1.69, 2.03], [5.88, 4.15, 2.06], [6.46, 1.7, 2.06], [1.76, 2.96, 4.09], [2.36, 0.52, 4.09], [4.42, 2.99, 4.12], [7.92, 0.54, 4.1], [5.14, 0.54, 4.12], [7.2, 2.98, 4.12], [3.09, 1.81, 6.17], [1.02, 4.24, 6.17], [0.31, 1.8, 6.17], [3.8, 4.26, 6.17], [6.47, 4.28, 6.18], [5.87, 1.83, 6.18], [2.36, 3.08, 8.26], [1.76, 0.64, 8.24], [7.99, 3.1, 8.15], [4.43, 0.66, 8.27], [5.11, 3.12, 8.25], [7.22, 0.63, 8.25], [3.07, 4.36, 10.33], [1.04, 1.86, 10.34], [0.3, 4.25, 10.29], [3.79, 1.92, 10.33], [6.62, 2.37, 10.02], [5.74, 4.53, 10.34], [2.33, 0.72, 12.43], [1.78, 3.16, 12.41], [8.2, 0.63, 12.51], [4.36, 3.21, 12.45], [7.14, 3.16, 12.49], [5.13, 0.77, 12.52], [5.77, 2.23, 14.52], [0.4, 2.01, 14.49], [3.72, 4.46, 14.52], [6.58, 4.66, 14.51], [3.06, 2.02, 14.49], [1.05, 4.45, 14.5], [7.19, 3.2, 16.5], [5.14, 0.75, 16.5], [7.92, 0.75, 16.54], [4.4, 3.19, 16.55], [2.35, 0.74, 16.56], [1.75, 3.18, 16.56], [6.46, 1.93, 18.6], [5.87, 4.38, 18.6], [3.8, 1.9, 18.63], [0.3, 4.34, 18.62], [3.08, 4.35, 18.62], [1.03, 1.91, 18.62], [5.14, 3.09, 20.67], [7.2, 0.64, 20.67], [7.91, 3.08, 20.69], [4.42, 0.64, 20.69], [1.75, 0.63, 20.7], [2.36, 3.07, 20.7], [5.87, 1.82, 22.75], [6.47, 4.26, 22.75], [3.8, 4.24, 22.76], [0.31, 1.8, 22.76], [1.02, 4.24, 22.78], [3.09, 1.8, 22.78], [5.14, 0.54, 24.82], [7.2, 2.98, 24.82], [7.92, 0.54, 24.82], [4.42, 2.98, 24.82], [1.76, 2.95, 24.85], [2.35, 0.51, 24.85], [5.87, 4.15, 26.88], [6.47, 1.7, 26.88], [0.29, 4.14, 26.9], [3.82, 1.69, 26.9], [0.29, 9.02, 2.03], [3.82, 6.58, 2.04], [5.87, 9.03, 2.06], [6.47, 6.59, 2.06], [1.77, 7.84, 4.08], [2.35, 5.4, 4.09], [4.42, 7.87, 4.12], [7.92, 5.42, 4.11], [5.14, 5.43, 4.12], [7.2, 7.86, 4.12], [3.08, 6.7, 6.17], [1.04, 9.13, 6.16], [0.32, 6.68, 6.15], [3.81, 9.14, 6.19], [6.48, 9.15, 6.19], [5.86, 6.72, 6.2], [2.37, 7.97, 8.27], [1.76, 5.53, 8.25], [7.92, 7.94, 8.22], [4.39, 5.56, 8.25], [5.15, 7.99, 8.3], [7.2, 5.52, 8.28], [3.12, 9.26, 10.35], [0.95, 6.73, 10.37], [0.3, 9.21, 10.33], [3.8, 6.8, 10.35], [6.51, 6.83, 10.37], [5.93, 9.26, 10.41], [2.42, 5.62, 12.42], [1.76, 8.05, 12.42], [7.94, 5.61, 12.45], [4.41, 8.08, 12.46], [7.2, 8.03, 12.5], [5.16, 5.64, 12.51], [5.78, 7.09, 14.5], [0.39, 6.92, 14.53], [3.7, 9.34, 14.52], [6.54, 9.54, 14.49], [3.07, 6.9, 14.49], [1.05, 9.35, 14.49], [7.19, 8.08, 16.47], [5.15, 5.63, 16.49], [7.93, 5.64, 16.54], [4.4, 8.07, 16.54], [2.35, 5.63, 16.56], [1.76, 8.07, 16.57], [6.46, 6.82, 18.59], [5.87, 9.26, 18.6], [3.8, 6.79, 18.62], [0.3, 9.23, 18.63], [3.08, 9.24, 18.62], [1.02, 6.79, 18.62], [5.14, 7.97, 20.67], [7.2, 5.53, 20.67], [7.91, 7.97, 20.69], [4.42, 5.53, 20.69], [1.75, 5.51, 20.7], [2.36, 7.96, 20.7], [5.87, 6.7, 22.75], [6.47, 9.14, 22.75], [3.8, 9.13, 22.76], [0.31, 6.69, 22.76], [1.02, 9.13, 22.78], [3.09, 6.69, 22.78], [5.14, 5.42, 24.82], [7.2, 7.86, 24.82], [7.92, 5.42, 24.82], [4.42, 7.87, 24.82], [1.76, 7.84, 24.85], [2.35, 5.4, 24.85], [5.87, 9.03, 26.88], [6.47, 6.59, 26.88], [0.29, 9.02, 26.9], [3.82, 6.58, 26.9], [6.87, 1.35, 11.47]]}, "run_times": ["search for forms and paths on the learned potential PET-MAD (169 atoms): 5,897 s on 16 vCPUs (AMD EPYC).", "r²SCAN relaxations of forms, paths and saddles in the DFT code, 61 runs (97 to 169 atoms): 59 to 7,091 s each on 8 vCPUs (AMD EPYC, AMD EPYC 9755, Intel Xeon).", "search for forms and paths on the learned potential PET-MAD, 27 runs (97 to 169 atoms): 4 to 2,764 s each on 8 vCPUs (AMD EPYC, Intel Xeon).", "r²SCAN single point, with a search for lower electronic states, in the DFT code, 17 runs (168 to 169 atoms): 32 to 43 s each on one H100.", "PBEsol stresses of the perfect crystal, for its lattice, in the DFT code (6 atoms): 76 s on 16 vCPUs (AMD EPYC).", "PBEsol single point, with a search for lower electronic states, in the DFT code, 6 runs (168 to 169 atoms): 21 to 27 s each on one H100.", "RPBE stresses of the perfect crystal, for its lattice, in the DFT code (6 atoms): 59 s on 16 vCPUs (AMD EPYC).", "RPBE single point, with a search for lower electronic states, in the DFT code, 6 runs (168 to 169 atoms): 20 to 30 s each on one H100.", "r²SCAN single point, with a search for lower electronic states, in the DFT code, 5 runs (96 to 97 atoms): 252 to 425 s each on 8 vCPUs (AMD EPYC, AMD EPYC 9755).", "PBEsol single point, with a search for lower electronic states, in the DFT code, 4 runs (96 to 97 atoms): 187 to 397 s each on 8 vCPUs (AMD EPYC).", "RPBE single point, with a search for lower electronic states, in the DFT code, 4 runs (96 to 97 atoms): 163 to 427 s each on 8 vCPUs (AMD EPYC, Intel Xeon)."]}